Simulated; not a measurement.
{"film": "amorphous In–Ga–Zn oxide (In:Ga:Zn = 1:4:1)", "defect": "one H in an oxygen vacancy", "series": "Single H atoms in oxygen vacancies in amorphous In–Ga–Zn oxide (In:Ga:Zn = 1:4:1), from site to site", "method": "Plane-wave PAW DFT in our DFT code, at the one k-point (¼, ¼, ¼) and at the film's own fixed lattice. r²SCAN found the structures, with the middle of a smooth cutoff at 330 eV in the searches and then at 540 eV. HSE06, DD-PBE0 and HISS are single points at those structures, at 510 eV. DD-PBE0 has 1/ε∞ = 0.294 of exact exchange, by the film's calculated ε∞, and HISS is a double range-separated hybrid. An even number of electrons was relaxed without spin, and then tested for a lower magnetic state in r²SCAN, but in the hybrids only at saddles with a narrow gap. \"HSE06, relaxed\" is no single point, but has each structure converged again in HSE06. At each charge DFT relaxed starting structures about the site, and for a full shell that stayed there a learned potential proposed more. The lowest form at the site was taken, which needn't be the lowest in the cell. Where hops were searched, it then settled, step by step, into any lower minimum that it reaches with its electrons kept, either over less than 0.2 eV or, if that minimum is no hop away, by a way no higher than its lowest hop. Values are for the settled form unless they say otherwise. Only forms with the H on metal were searched, and a hydroxyl beside trapped electrons may lie lower. Further electrons count as the defect's if a metal within 4.2 Å of the H has a good share of them, so their trap may be a new bond beside it. Some starts at −1 moved metals or an O by 1 to 3 Å to make room for one, and how fast such a form arises is unknown. The learned potential followed up only the first round of those starts, and only where that gave a new or lower form. A hop moves an O or H by over 1.5 Å to another site, or changes what an H is bonded to. It keeps any trapped electrons at every minimum and saddle on its way, and in r²SCAN has a barrier back of at least 0.15 eV. Its barrier is r²SCAN's highest saddle over the start, with no zero-point energy or correction for images. Where it has several, those within 0.1 eV of that one were tested too, and some lower ones, as where its prefactor is large. Its rate adds the waiting time over any of them that lengthens the wait by a quarter or more in some method. An untested one may still be the slowest. A rate is along that one way, and counts no time in any minimum but the start. A hop's end may fall further. A single hop may be undone, so these aren't the activation energies of diffusion. Climbing-image nudged elastic bands (NEBs) ran towards the likeliest neighbouring minima. A saddle was sought at each hump, and any that converged was relaxed down both sides, until saddles, or NEBs with no hump, joined the two ends, or a few rounds had run. The lowest hops found are given, with each sort of end in turn. Rates are from harmonic transition-state theory with quantum modes and no thermal expansion, times Skodje and Truhlar's tunnelling factor for a parabolic barrier. A prefactor is one saddle's rate divided by exp(−barrier/kT), so it includes the zero-point energy, which the barrier leaves out. Every method's rate has r²SCAN's prefactor, in which any other mode within 15 cm⁻¹ of zero counts as 15. The modes are the whole cell's, at the lower cutoff. Structures and charges are r²SCAN's. In, Ga and Zn count as bonded to O within 2.65, 2.35 and 2.5 Å, and to H within 2.45, 2.2 and 2.25. A bond to O is broken or made if it passes that by 0.15 Å on both sides. Coordinates are in Å from the O, the vacant site, the H or the middle of two H.", "film's_making": "The film is modelled by 8 cubic, periodic and stoichiometric cells of 174 atoms, with no surface and no hydrogen of their own. A learned potential cooled each from a melt, at 10 K/ps from 1,900 to 700 K, at no pressure. r²SCAN relaxed the cells to zero pressure, though a cube keeps a shear stress of about 1 GPa, and aged them: it put a vacancy (neutral, and +2) or a proton at each O, or a hydride beside each metal atom, relaxed, undid that and relaxed again, and kept any form that was over 0.04 eV lower with no O–O or metal–metal bond. A wider search can still find lower ones. A sputtered or ALD film isn't made so, and its structure may differ.", "known_errors": "At 34 sites r²SCAN's search was repeated with twice the effort and another seed. Of their 50 lowest barriers, 37 stayed within 0.05 eV. The rest moved by a median of 24%, and three several-fold, mostly as the defect began in another form. At the full cutoff and with opposite finite differences, 12 hops' r²SCAN prefactors moved by 0.08 of a decade (root mean square; 20%), but the harmonic approximation itself wasn't tested. Converged again in cells eight times as large, in r²SCAN at the lower cutoff, 61 barriers moved by 0.10 eV (root mean square; 12% of their mean), and most where the defect rearranges the film widely. Nine more had saddles whose filled level lay over r²SCAN's conduction edge or within 0.3 eV of it, and at least four of those ionised. Even with their electrons kept at the defect, the nine fell by 25% on average (17% in HSE06 at those structures), and two by over 75%. At the same structures, 31 r²SCAN barriers differed in VASP by 0.05 eV (root mean square; 6%). Against the RPA at the same structures, 36 barriers of defects with H were on average 12% lower in r²SCAN, and 7 to 8% in HSE06 and DD-PBE0, while HISS's scattered by 12%. For 24 of bare vacancies, the root mean square difference was 5% in HSE06 and DD-PBE0, 10% in r²SCAN and 14% in HISS.", "lab_check": "We found no measured barrier or rate that is known to be this defect's, so these values are unchecked. Models of films' anneals and transistors' drift that were built on like calculations have missed their tests against measurements.", "cell": {"atoms": "In12 Ga48 Zn12 O102", "side_Å": 13.08, "film's_density_g/cm³": 5.53}, "site": "cell 6, site 136 (InGaZn), an O that was chosen at random, apart from its cell's others", "charges": [{"charge": "+1", "start": {"vacant_O_site_in_the_perfect_film": {"its_metals_(and_how_many_O_each_has)": "Ga at 1.85 Å (4 O), Zn at 2.03 Å (4 O), In at 2.04 Å (6 O)", "Bader_charge_e": -1.3, "electron's_potential_energy_over_the_mean_at_O_eV": 0.59}, "hydrogen_is": "H on metal", "hydrogen": [{"nearest_O_Å": 2.658, "its_metals": "Ga at 1.71 Å (3 O), In at 1.87 Å (5 O)", "Bader_charge_e": -0.47}]}, "search": "36 relaxations at neighbouring places, 30 NEBs and 34 saddles", "hops": [{"hop": "the O about the H rearrange", "saddles_on_the_way": 1, "H_moves_Å": [1.33], "film's_change": {"furthest_move": "O by 1.72 Å", "move_over_0.5_Å": "1 O and 1 Ga", "bonds_broken": "2 In–O", "bonds_made": "1 In–O"}, "saddle": {"its_unstable_mode_moves_most": "O", "hydrogen": [{"nearest_O_Å": 2.581, "its_metals": "Ga at 1.69 Å (3 O), In at 1.90 Å (4 O)", "Bader_charge_e": -0.46}], "moving_O's_metals": "Ga at 1.80 Å (3 O), Zn at 1.89 Å (4 O), Zn at 2.39 Å (5 O)", "atoms_within_3.5_Å_of_the_moving_O_xyz": "O 0.00 0.00 0.00; Ga 1.07 0.83 -1.18; Zn -1.73 0.64 0.38; Zn 1.17 -1.44 1.51; H 1.69 2.03 -0.17; O -0.66 -2.09 1.51; O 2.50 -0.35 -1.40; In 1.64 1.71 1.70; In -0.68 -2.91 -0.42; O 2.72 -0.22 1.40; O -2.46 1.71 -1.10; O 1.51 -2.87 0.11; O -3.16 -0.58 0.74; O 0.77 1.91 -2.60; O -2.11 1.17 2.51; O 0.72 0.79 3.32", "imaginary_wavenumber_cm⁻¹": 110}, "end": {"hydrogen_is": "H on metal", "hydrogen": [{"nearest_O_Å": 2.4, "its_metals": "Ga at 1.63 Å (3 O), In at 2.20 Å (5 O)", "Bader_charge_e": -0.48}]}, "end_over_the_start_eV": {"r²SCAN": 0.09, "HSE06": 0.04, "DD-PBE0": 0.03, "HISS": 0.04, "HSE06, relaxed": 0.09}, "barrier_eV": {"r²SCAN": 0.35, "HSE06": 0.35, "DD-PBE0": 0.35, "HISS": 0.4, "HSE06, relaxed": 0.4}, "barrier's_range_across_methods": {"eV": 0.06, "percent_of_their_mean": 15}, "zero-point_change_eV": 0.0, "rates": {"100 °C": {"prefactor_THz": 1.8, "log10_of_the_rate_per_second": {"r²SCAN": 7.5, "HSE06": 7.6, "DD-PBE0": 7.5, "HISS": 6.9, "HSE06, relaxed": 6.8}, "range_in_decades": 0.7, "H's_rate_over_D's": 0.9}, "250 °C": {"prefactor_THz": 1.9, "log10_of_the_rate_per_second": {"r²SCAN": 8.9, "HSE06": 8.9, "DD-PBE0": 8.9, "HISS": 8.4, "HSE06, relaxed": 8.4}, "range_in_decades": 0.5, "H's_rate_over_D's": 1.0}, "400 °C": {"prefactor_THz": 2.0, "log10_of_the_rate_per_second": {"r²SCAN": 9.7, "HSE06": 9.7, "DD-PBE0": 9.7, "HISS": 9.3, "HSE06, relaxed": 9.3}, "range_in_decades": 0.4, "H's_rate_over_D's": 1.0}}}, {"hop": "from H on metal to a hydroxyl", "saddles_on_the_way": 1, "H_moves_Å": [3.26], "film's_change": {"furthest_move": "O by 0.71 Å", "move_over_0.5_Å": "2 O and 2 Ga", "bonds_broken": "1 In–O, 2 Ga–O and 1 Zn–O", "bonds_made": "1 In–O"}, "saddle": {"its_unstable_mode_moves_most": "H", "hydrogen": [{"nearest_O_Å": 1.515, "its_metals": "In at 1.84 Å (3 O), Ga at 1.89 Å (3 O)", "Bader_charge_e": -0.14}], "atoms_within_3.5_Å_of_the_moving_H_xyz": "H 0.00 0.00 0.00; O 1.04 -0.91 0.62; In -0.27 1.49 1.05; Ga -0.73 0.15 -1.73; Ga 2.16 -0.35 -0.98; O 0.78 -0.87 -2.13; Zn -0.38 -2.24 0.96; O 2.25 1.37 -0.02; O -2.14 -0.96 -1.59; O -0.93 0.46 2.73; Zn 1.95 -1.40 2.34; O -2.29 -2.39 0.80; O -0.81 1.48 -2.98; O -0.20 -3.38 -0.65; O 1.31 2.11 2.45", "imaginary_wavenumber_cm⁻¹": 1128}, "end": {"hydrogen_is": "a hydroxyl", "hydrogen": [{"nearest_O_Å": 1.0, "next_O_Å": 1.62, "between_those_O_Å": 2.58, "nearest_O's_metals": "Zn at 1.96 Å (4 O), Zn at 1.98 Å (5 O), In at 2.55 Å (4 O)", "Bader_charge_e": 0.59}], "trapped_electrons": {"of_the_highest_filled_level": "In with 4 O has 19% (and gains 0.66 e), Ga with 3 O has 16% (and gains 0.52 e)", "closest_of_those_metals": "In–Ga at 2.64 Å, against 3.43 in the perfect film"}}, "end_over_the_start_eV": {"r²SCAN": -0.2, "HSE06": -0.38, "DD-PBE0": -0.41, "HISS": -0.52, "HSE06, relaxed": -0.32}, "barrier_eV": {"r²SCAN": 1.48, "HSE06": 1.47, "DD-PBE0": 1.49, "HISS": 1.51, "HSE06, relaxed": 1.53}, "barrier's_range_across_methods": {"eV": 0.05, "percent_of_their_mean": 4}, "zero-point_change_eV": -0.01, "rates": {"100 °C": {"prefactor_THz": 23.0, "log10_of_the_rate_per_second": {"r²SCAN": -6.7, "HSE06": -6.5, "DD-PBE0": -6.8, "HISS": -7.0, "HSE06, relaxed": -7.2}, "range_in_decades": 0.7, "H's_rate_over_D's": 2.7}, "250 °C": {"prefactor_THz": 14.0, "log10_of_the_rate_per_second": {"r²SCAN": -1.1, "HSE06": -1.0, "DD-PBE0": -1.2, "HISS": -1.4, "HSE06, relaxed": -1.6}, "range_in_decades": 0.5, "H's_rate_over_D's": 1.9}, "400 °C": {"prefactor_THz": 11.0, "log10_of_the_rate_per_second": {"r²SCAN": 2.0, "HSE06": 2.0, "DD-PBE0": 1.9, "HISS": 1.8, "HSE06, relaxed": 1.6}, "range_in_decades": 0.4, "H's_rate_over_D's": 1.7}}}, {"hop": "from H on metal to a hydroxyl", "saddles_on_the_way": 1, "H_moves_Å": [2.74], "film's_change": {"furthest_move": "Ga by 0.59 Å", "move_over_0.5_Å": "1 Ga and 1 O", "bonds_broken": "1 Ga–O", "bonds_made": "1 In–O"}, "saddle": {"its_unstable_mode_moves_most": "H", "hydrogen": [{"nearest_O_Å": 1.393, "next_O_Å": 2.81, "between_those_O_Å": 3.69, "nearest_O's_metals": "Ga at 1.85 Å (3 O), Zn at 2.00 Å (4 O), In at 2.41 Å (6 O)", "its_metals": "Ga at 1.81 Å (3 O), In at 2.06 Å (5 O), Zn at 2.21 Å (4 O)", "Bader_charge_e": -0.05}], "atoms_within_3.5_Å_of_the_moving_H_xyz": "H 0.00 0.00 0.00; O -0.71 -0.83 -0.87; Ga 0.64 0.15 -1.69; In 1.19 1.14 1.24; Zn -2.21 0.18 -0.02; Zn 1.00 -2.23 1.33; O 2.43 -0.90 1.07; O 2.11 -0.94 -1.74; O -0.91 -2.48 1.23; O 0.40 0.28 3.00; O -2.44 0.64 2.07; O 0.45 1.39 -2.96; O -2.86 1.23 -1.50; In -1.04 -3.22 -0.76", "imaginary_wavenumber_cm⁻¹": 1285}, "end": {"hydrogen_is": "a hydroxyl", "hydrogen": [{"nearest_O_Å": 0.996, "next_O_Å": 1.64, "between_those_O_Å": 2.59, "nearest_O's_metals": "Ga at 1.91 Å (3 O), Zn at 2.04 Å (4 O)", "Bader_charge_e": 0.6}], "trapped_electrons": {"of_the_highest_filled_level": "Ga with 3 O has 20% (and gains 0.59 e), In with 4 O has 18% (and gains 0.57 e)", "closest_of_those_metals": "Ga–In at 2.63 Å, against 3.43 in the perfect film"}}, "end_over_the_start_eV": {"r²SCAN": -0.32, "HSE06": -0.4, "DD-PBE0": -0.38, "HISS": -0.32, "HSE06, relaxed": -0.34}, "barrier_eV": {"r²SCAN": 1.51, "HSE06": 1.56, "DD-PBE0": 1.62, "HISS": 1.82, "HSE06, relaxed": 1.62}, "barrier's_range_across_methods": {"eV": 0.31, "percent_of_their_mean": 19}, "zero-point_change_eV": -0.08, "rates": {"100 °C": {"prefactor_THz": 270.0, "log10_of_the_rate_per_second": {"r²SCAN": -6.0, "HSE06": -6.7, "DD-PBE0": -7.5, "HISS": -10.1, "HSE06, relaxed": -7.4}, "range_in_decades": 4.2, "H's_rate_over_D's": 3.9}, "250 °C": {"prefactor_THz": 84.0, "log10_of_the_rate_per_second": {"r²SCAN": -0.6, "HSE06": -1.1, "DD-PBE0": -1.7, "HISS": -3.6, "HSE06, relaxed": -1.7}, "range_in_decades": 3.0, "H's_rate_over_D's": 2.2}, "400 °C": {"prefactor_THz": 55.0, "log10_of_the_rate_per_second": {"r²SCAN": 2.4, "HSE06": 2.0, "DD-PBE0": 1.6, "HISS": 0.1, "HSE06, relaxed": 1.6}, "range_in_decades": 2.3, "H's_rate_over_D's": 1.8}}}]}], "note_on_the_runs": "A run of rough relaxations has up to four, with the time of all and the steps of the longest.", "run_times": ["rough r²SCAN relaxations of a search, in our DFT code, 9 runs (174 atoms): 671 to 2,047 s each on 4 vCPUs (AMD EPYC, Intel Xeon).", "rough r²SCAN bands, with their saddles and descents, in our DFT code, 30 runs (174 atoms): 273 to 5,880 s each on 4 vCPUs (AMD EPYC, Intel Xeon).", "r²SCAN saddle search and single point, in our DFT code, 3 runs (174 atoms): 354 to 593 s each on 8 vCPUs (AMD EPYC, Intel Xeon).", "single points in HSE06, DD-PBE0, HISS, with the search for lower states, in our DFT code, 6 runs (174 atoms): 41 to 68 s each on one H100.", "HSE06 saddle search and single point, in our DFT code, 3 runs (174 atoms): 31 to 39 s each on one H100.", "r²SCAN relaxation and single point, in our DFT code, 3 runs (174 atoms): 287 to 491 s each on 8 vCPUs (AMD EPYC, Intel Xeon).", "HSE06 relaxation and single point, in our DFT code, 3 runs (174 atoms): 23 to 35 s each on one H100.", "the whole cell's rough r²SCAN force constants, by finite differences, in our DFT code, 4 runs (174 atoms): 194 to 223 s each on one H100."]}